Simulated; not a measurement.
{"formula": "Ta2Mn3Al", "space_group": "P6_3/mmc", "property": "altermagnetism and spin splitting", "method": {"name": "r²SCAN", "program": "dft", "known_error": "Its classing of a given order agreed with a second analysis for all 137 antiferromagnets in our tests, so it is as sure as the calculated order and structure."}, "notes": ["The values leave out spin–orbit coupling.", "The remaining notes are on the crystal's structure and ground state.", "r²SCAN can give a metal moments that are too large, or that the real one lacks, and can choose the wrong order."], "caution": "The crystal's structure or ground state is in some doubt; see the notes after the results.", "values": {"is_altermagnet": false, "largest_spin_moment_within_a_sphere_μB": 2.56}, "structure": {"cell": {"a": 4.94, "c": 8.157}, "sites": [["Ta", "4f", "1/3", "2/3", 0.0657], ["Mn", "6h", 0.8277, 0.6554, 0.25], ["Al", "2a", 0, 0, 0]], "relaxed_in": "r²SCAN", "starting_structure": "a guess, made by putting other elements into another crystal's structure, and relaxing or resizing it with learned potentials"}, "ground_state": {"method": "r²SCAN", "program": "dft", "energy_above_hull_meV_per_atom": 0, "magnetic_order": "antiferromagnetic"}, "notes_on_the_results": {"notes": ["In the calculated order, spins are opposed in 2/3 of the Mn–Mn pairs at 2.39 Å and in 2/3 at 2.55 Å. The real crystal's pattern can be another.", "It isn't an altermagnet, since an inversion takes one spin's atoms to the other's, which makes the two spins' bands the same at every k-point. None of the orders that were searched is one.", "The remaining notes are on the crystal's structure and ground state.", "A non-collinear magnetic order, of which none was calculated, is likely to be lower.", "In its magnetic order, a distortion strains the crystal by up to 1.6% and shifts atoms by up to 0.04 Å, which is averaged out in the structure that is given."]}}